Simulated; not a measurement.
{"series": "Pairs of Ag on a site of Zn with a defect on a site of O in wurtzite ZnO, at the charge 0", "what_changes": "the partner", "about": "These values are gathered from the members' own records, and the series may have further members that aren't given here. A pair of members is compared in the methods that have both. The methods disagree on it if two put it in opposite orders, each by more than any stated margin, and it's otherwise too close to tell if one is within that margin. Signs are counted likewise. A percentage is null where the mean size is within the margin. Agreement between methods doesn't show that they're right.", "quantities": [{"quantity": "the relaxation volume, in Å³", "methods_and_checks": ["Plane-wave PAW DFT, from supercells' stresses, with each method on its own lattice. Against measurements, and as a share of their mean size, HSE06 missed the volumes of 12 dopants in Si, Ge, GaAs and diamond by 20% on average, the pressure shifts of 16 levels in Si, Ge, GaAs and InP by 19%, and the traceless dipoles of 6 defects in Si and diamond by 26%, with every clear sign right. Most of those levels' shifts are largely the band's own. No other host was checked, and so no oxide or nitride."], "members": [{"member": "F on a site of O", "HSE06": 11.1, "DD-r²SCAN": 10.4, "r²SCAN": 10.4}, {"member": "N on a site of O", "HSE06": 7.7, "DD-r²SCAN": 8.0, "r²SCAN": 6.6}, {"member": "S on a site of O", "HSE06": 17.6, "DD-r²SCAN": 17.2, "r²SCAN": 17.2}], "agreement": {"margin": 0.7, "all methods": {"on_each_member's_sign": {"agree": 3, "disagree": 0}, "on_each_pair's_order": {"agree": 3, "disagree": 0}}, "DD-r²SCAN against HSE06": {"on_each_member's_sign": {"agree": 3, "disagree": 0}, "on_each_pair's_order": {"agree": 3, "disagree": 0}, "mean_difference": -0.267, "mean_absolute_difference_as_percent_of_the_mean_size": 3.8, "mean_absolute_difference_in_changes_between_members_as_percent_of_their_mean_size": 10.1}, "r²SCAN against HSE06": {"on_each_member's_sign": {"agree": 3, "disagree": 0}, "on_each_pair's_order": {"agree": 3, "disagree": 0}, "mean_difference": -0.733, "mean_absolute_difference_as_percent_of_the_mean_size": 6.0, "mean_absolute_difference_in_changes_between_members_as_percent_of_their_mean_size": 7.1}}}]}